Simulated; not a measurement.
{"property": "segregation of a dopant, solute or vacancy to a planar fault", "host": "Ru", "host_structure": "hcp", "fault": "coherent twin boundary on (1 0 -1 2)", "guest": "Mo on a site of Ru", "series": ["Guests on sites of Ru at the coherent twin boundary on (1 0 -1 2) in hcp Ru"], "definition": "A segregation energy is that of the cell with the guest at a site, less that with it at the reference, 8.2 Å from the fault's middle. A negative one means that the fault binds the guest. The crystal is mirrored across the boundary.", "method": "r²SCAN, with plane waves and PAW, in a fixed periodic cell of 264 sites, in which the faults lie 17 Å apart and the guest 10.3 Å from its images. The learned potential PET-MAD, which knows no charge, relaxed 15 starts, with the guest or its neighbours pushed off each site. r²SCAN relaxed every atom, from each ideal site, keeping each start's symmetry. The plane waves faded out smoothly about a cutoff of 450 eV, with Gaussian smearing of 0.2 eV, and energies are taken to zero width. It was relaxed on 3×3×1 k-points, and its energy is on 6×6×2. The DFT code's search for lower electronic states ran on each final structure, on the coarser mesh, and included magnetic ones. PBEsol and RPBE repeated the main sites as single points on r²SCAN's structures, at 360 and 360 eV. The structures were scaled by 0.996 for PBEsol and 1.011 for RPBE, which brings the pure host to that functional's own volume. There is no spin–orbit coupling, and no vibration or temperature. Neighbours are listed out to 3.22 Å, or to 1.22 times the nearest one's distance if that is more.", "known_errors": "These segregation energies haven't been checked against measurements. Wider or longer cells, or denser k-meshes, moved the energies of ten substitutional solutes in nonmagnetic elemental metals by 0.005 eV (5%) on average, and at most by 0.02. Larger cells weren't tried in compounds. A search with three times the starts and no symmetry changed one of 13 cases drawn at random, none of them an interstitial, by over 0.01 eV. That was Ni in TiN, by 0.06, which can leave its site in several directions. A metal's expansion is an estimate, corrected by the finer mesh's stress and a guessed stiffness, and can differ by 0.05 Å from its relaxed structure's.", "segregation_energy_on_the_tighter_site_in_the_fault's_middle_plane_eV": {"r2SCAN": -0.001, "PBEsol": 0.024, "RPBE": 0.009}, "agreement": "A method is within 0.01 of zero, so the sign is unsure. They span 0.025, or 221% of their mean size.", "lowest_site_near_the_fault": {"height_ang": 0.0, "segregation_energy_eV": {"r2SCAN": -0.265, "PBEsol": -0.287, "RPBE": -0.231}}, "sites": [{"height_ang": 0.0, "segregation_energy_eV": {"r2SCAN": -0.001, "PBEsol": 0.024, "RPBE": 0.009}, "r2SCAN": {"without_the_guest": {"neighbours_ang": "4 Ru at 2.530, 1 Ru at 2.589, 4 Ru at 2.641, 2 Ru at 2.704", "bader_charge_e": -0.01}, "neighbours_ang": "4 Ru at 2.526, 1 Ru at 2.598, 4 Ru at 2.657, 2 Ru at 2.762", "move_off_the_site_ang": 0.01, "bader_charge_e": 0.83, "segregation_on_the_coarser_mesh_eV": 0.002}}, {"height_ang": 0.0, "segregation_energy_eV": {"r2SCAN": -0.265, "PBEsol": -0.287, "RPBE": -0.231}, "r2SCAN": {"without_the_guest": {"neighbours_ang": "1 Ru at 2.589, 4 Ru at 2.669, 2 Ru at 2.704, 4 Ru at 2.928, 2 Ru at 2.934", "bader_charge_e": 0.01}, "neighbours_ang": "1 Ru at 2.590, 2 Ru at 2.690, 4 Ru at 2.698, 4 Ru at 2.928, 2 Ru at 2.937", "move_off_the_site_ang": 0.0, "bader_charge_e": 0.84, "segregation_on_the_coarser_mesh_eV": -0.262}}, {"height_ang": -1.31, "segregation_energy_eV": {"r2SCAN": -0.088}, "r2SCAN": {"without_the_guest": {"neighbours_ang": "1 Ru at 2.619, 2 Ru at 2.641, 2 Ru at 2.647, 2 Ru at 2.669, 2 Ru at 2.704, 2 Ru at 2.715, 1 Ru at 2.802", "bader_charge_e": -0.01}, "neighbours_ang": "3 Ru at 2.638, 4 Ru at 2.669, 2 Ru at 2.725, 2 Ru at 2.735, 1 Ru at 2.853", "move_off_the_site_ang": 0.03, "bader_charge_e": 0.84, "segregation_on_the_coarser_mesh_eV": -0.09}}, {"height_ang": -7.66, "segregation_energy_eV": {"r2SCAN": -0.004}, "r2SCAN": {"without_the_guest": {"neighbours_ang": "3 Ru at 2.635, 2 Ru at 2.644, 1 Ru at 2.652, 4 Ru at 2.704, 2 Ru at 2.709", "bader_charge_e": 0.0}, "neighbours_ang": "3 Ru at 2.642, 2 Ru at 2.656, 1 Ru at 2.662, 6 Ru at 2.719", "move_off_the_site_ang": 0.0, "bader_charge_e": 0.85, "segregation_on_the_coarser_mesh_eV": 0.003}}, {"height_ang": -8.18, "role": "the reference", "stands_at_eV": 0.0, "r2SCAN": {"without_the_guest": {"neighbours_ang": "4 Ru at 2.637, 2 Ru at 2.654, 2 Ru at 2.697, 2 Ru at 2.704, 2 Ru at 2.709", "bader_charge_e": 0.0}, "neighbours_ang": "3 Ru at 2.644, 1 Ru at 2.652, 2 Ru at 2.666, 4 Ru at 2.716, 2 Ru at 2.721", "move_off_the_site_ang": 0.0, "bader_charge_e": 0.85}}], "relaxation_volume_at_the_reference_from_the_cell's_pressure_r2SCAN_ang3": 1.9, "clean_fault_r2SCAN": {"energy_mJ_per_m2": 981, "expansion_along_the_normal_ang": 0.09, "volume_for_each_site_ang3": 13.57}, "perfect_crystal_r2SCAN": {"space_group": "P6_3/mmc (194)", "unstrained_cell_to_which_the_indices_refer": {"a_ang": 2.704, "b_ang": 2.704, "c_ang": 4.263, "alpha": 90.0, "beta": 90.0, "gamma": 120.0}, "bulk_modulus_at_fixed_shape_and_sites_GPa": 338}, "structures_r2SCAN": {"about": "The atoms are those nearest the guest, in Å from it, with z along the fault's normal.", "cell_ang": [[8.113, -6.333, 0.0], [8.113, 6.333, 0.0], [0.0, 0.0, 34.85]], "at_a_height_of_0.0_ang": ["Mo 0.000 0.000 0.000", "Ru -1.366 -0.863 -1.942", "Ru -1.366 -0.863 1.942", "Ru 1.366 -0.863 -1.942", "Ru 1.366 -0.863 1.942", "Ru 0.000 -2.598 0.000", "Ru -1.358 1.869 -1.312", "Ru -1.358 1.869 1.312", "Ru 1.358 1.869 -1.312", "Ru 1.358 1.869 1.312", "Ru 2.762 0.016 0.000", "Ru -2.762 0.016 0.000", "Ru 0.000 0.882 -3.444", "Ru 0.000 0.882 3.444", "Ru 2.700 -2.574 0.000", "Ru -2.700 -2.574 0.000", "Ru 0.000 3.745 0.000", "Ru 0.000 -2.860 -2.916", "Ru 0.000 -2.860 2.916", "Ru -2.704 0.887 -3.453", "Ru -2.704 0.887 3.453", "Ru 2.704 0.887 -3.453", "Ru 2.704 0.887 3.453", "Ru 0.000 3.467 -2.918", "Ru 0.000 3.467 2.918", "Ru 4.061 -0.874 -1.959", "Ru 4.061 -0.874 1.959", "Ru -4.061 -0.874 -1.959", "Ru -4.061 -0.874 1.959", "Ru -2.707 3.760 0.000"], "at_the_reference": ["Mo 0.000 0.000 0.000", "Ru 0.000 2.591 0.517", "Ru -1.362 0.851 2.102", "Ru 1.362 0.851 2.102", "Ru 0.000 -0.277 -2.637", "Ru 1.359 -2.029 -1.070", "Ru -1.359 -2.029 -1.070", "Ru 1.354 -1.755 1.566", "Ru -1.354 -1.755 1.566", "Ru 2.718 0.002 -0.007", "Ru -2.718 0.002 -0.007", "Ru -1.365 1.731 -1.594", "Ru 1.365 1.731 -1.594", "Ru 0.000 -0.873 3.646", "Ru -2.703 2.580 0.518", "Ru 2.703 2.580 0.518", "Ru 2.702 -0.282 -2.624", "Ru -2.702 -0.282 -2.624", "Ru 0.000 -3.748 0.519", "Ru 0.000 2.861 3.150", "Ru 0.000 -2.866 -3.160", "Ru 2.705 -0.875 3.653", "Ru -2.705 -0.875 3.653", "Ru -1.350 4.312 -1.068", "Ru 1.350 4.312 -1.068", "Ru -4.055 0.849 2.099", "Ru 4.055 0.849 2.099", "Ru 2.705 -3.754 0.518", "Ru -2.705 -3.754 0.518", "Ru 4.057 -2.024 -1.071"]}, "run_times": ["r²SCAN relaxation of the perfect crystal, in the DFT code (2 atoms): 19 s on 8 vCPUs (AMD EPYC).", "a search of a boundary's structures on the learned potential PET-MAD (44 atoms): 78 s on 16 vCPUs (AMD EPYC).", "r²SCAN relaxation of a fault, with single points of it and of the perfect crystal, in the DFT code (44 atoms): 1,285 s on 16 vCPUs (AMD EPYC).", "a search of a guest's sites and forms on the learned potential PET-MAD (264 atoms): 64 s on 16 vCPUs (Intel Xeon).", "r²SCAN runs of the wide cell without a guest, in the DFT code, 2 runs (264 atoms): 473 to 813 s each on 16 vCPUs (AMD EPYC, Intel Xeon).", "r²SCAN relaxation and single point of a guest at one site, in the DFT code, 5 runs (264 atoms): 183 to 197 s each on one H200.", "PBEsol search for the perfect crystal's volume, in the DFT code (2 atoms): 7 s on 8 vCPUs (AMD EPYC).", "PBEsol single points on r²SCAN's structures, in the DFT code, 3 runs (264 atoms): 2,151 to 3,430 s each on 32 vCPUs (AMD EPYC, Intel Xeon).", "RPBE search for the perfect crystal's volume, in the DFT code (2 atoms): 9 s on 8 vCPUs (AMD EPYC).", "RPBE single points on r²SCAN's structures, in the DFT code, 3 runs (264 atoms): 1,383 to 2,290 s each on 32 vCPUs (AMD EPYC)."]}